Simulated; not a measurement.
{"formula": "RbLu5Te8", "space_group": "C2/m", "property": "orbital make-up of the electronic states", "method": {"name": "r²SCAN+rVV10, with Löwdin's projections of the states", "program": "our DFT code", "known_error": "In our tests on 61 crystals, our DFT code and VASP agreed within 0.05 eV on a centre and 1 point on a share nine times in ten, but another choice of orbitals often changes a share by 10 to 60% of itself, and typically moves a centre by 0.1 eV, or by 0.3 for an early metal's d and 0.7 for a metal's p."}, "notes": ["Our DFT code projects the states on free atoms' orbitals, made orthogonal by Löwdin's method, and our own script averages over energy, so counts and shares are approximate.", "A shell's centre is the mean energy of the middle 80% of its filled states, over all its element's atoms, and its marks are the means around their 10% and 90% points. Its count includes its share of the bonds, so a formally empty shell has one too.", "Energies are from the valence-band top, and states are counted down to −12 eV, or −17 for Rb 4p, Lu 5d, Te 5s and Te 5p. A shell may have gaps between its marks, so its centre is a mean and needn't be a level. Weight in a distant band can pull a mark far out, and the centre too.", "The shares of the highest filled and the lowest empty state are means over any states that are degenerate with them. Those within 0.3 eV can differ, since a flatter band nearby can outweigh that state.", "The rest of the states lies in shells that aren't named, such as most elements' outer s, or in no orbital, as between the atoms. Most metals' empty p shells aren't projected on, so their neighbours' counts and shares take in part of that weight.", "The d shell of Lu is wide enough to take in part of the neighbours' states, so its weight in the filled states can be too high.", "r²SCAN puts Lu's filled 4f levels too high, so their centre is too shallow.", "These states are calculated without spin–orbit coupling, which would split Lu 4f, Rb 4p and Te 5p.", "The remaining notes are on the crystal's structure and ground state.", "Without spin–orbit coupling, a narrow gap in r²SCAN+rVV10 of a compound of Sb, Te, Hg or Tl can be too wide as well as too narrow.", "With spin–orbit coupling a gap in r²SCAN+rVV10 is usually too narrow, so it needn't be nearer the real one than the gap without."], "caution": "The crystal's structure or ground state is in some doubt; see the notes after the results.", "values": {"filled_shells": {"Rb 4p": {"electrons_per_atom": 6.0, "centre_eV": -11.72, "lower_mark_eV": -11.9, "upper_mark_eV": -11.6}, "Lu 5d": {"electrons_per_atom": 1.9, "centre_eV": null, "lower_mark_eV": null, "upper_mark_eV": -1.2}, "Lu 4f": {"electrons_per_atom": 14.0, "centre_eV": -5.07, "lower_mark_eV": -5.1, "upper_mark_eV": -4.9}, "Te 5s": {"electrons_per_atom": 1.7, "centre_eV": -10.59, "lower_mark_eV": -11.2, "upper_mark_eV": -9.1}, "Te 5p": {"electrons_per_atom": 4.6, "centre_eV": -2.13, "lower_mark_eV": -3.8, "upper_mark_eV": -0.9}}, "shares_within_0.3_eV_of_the_valence_band_top_percent": {"Te 5p": 91, "Lu 5d": 7, "Lu 4f": 1, "the rest": 2}, "shares_within_0.3_eV_of_the_conduction_band_bottom_percent": {"Lu 5d": 81, "Te 5p": 8, "Te 5s": 1, "the rest": 10}, "shares_of_the_highest_filled_state_percent": {"Te 5p": 97, "Lu 5d": 1, "Lu 4f": 1, "the rest": 1}, "shares_of_the_lowest_empty_state_percent": {"Lu 5d": 78, "Te 5p": 6, "Te 5s": 1, "the rest": 14}}, "structure": {"cell": {"a": 21.987, "b": 4.286, "c": 10.497, "beta": 104.22}, "sites": [["Rb", "2a", 0, 0, 0], ["Lu", "2d", 0, 0.5, 0.5], ["Lu", "4i", 0.155, 0, 0.4688], ["Lu", "4i", 0.2046, 0, 0.8456], ["Te", "4i", 0.0754, 0, 0.6642], ["Te", "4i", 0.2648, 0, 0.3447], ["Te", "4i", 0.3365, 0, 0.0003], ["Te", "4i", 0.4176, 0, 0.6924]], "relaxed_in": "r²SCAN+rVV10", "starting_structure": "a guess, made by putting other elements into another crystal's structure, and relaxing or resizing it with learned potentials"}, "ground_state": {"method": "r²SCAN+rVV10", "program": "our DFT code", "energy_above_hull_meV_per_atom": 3, "magnetic_order": "none"}, "notes_on_the_results": {"notes": ["Part of Lu 5d lies far down, among the s bands, which pull its lower mark down to −10.4 eV, and can pull its centre too, which comes out at −3.11 eV, so neither is given as a value.", "The highest energy at which Rb 4p holds most of the states is −11.64 eV, with no empty range between that and the next filled states.", "The remaining notes are on the crystal's structure and ground state.", "The ground state's band edges weren't searched for again with spin–orbit coupling, so its gap with that may be too wide."]}, "run_times": {"this_property": ["Our DFT code, r²SCAN+rVV10 single point with density of states (14 atoms, 108 k-points, 1,014-point k-mesh for the density of states): 3.1 min on 16 vCPUs (Intel Xeon)."]}}